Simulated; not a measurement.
{"formula": "CuSb2F12", "space_group": "P-1", "property": "refractive index and optical absorption", "method": {"name": "r²SCAN+rVV10 by independent particles, moved to HSE06's gap, without excitons, local fields, phonons or spin–orbit coupling", "program": "dft", "known_error": "We have no test on magnets, and in our tests on 54 other crystals with direct gaps over 1.2 eV, it missed the refractive index measured below the gap by 3% on average."}, "notes": ["The onsets share the error of HSE06's gap. In our tests on 44 magnetic insulators of 3d metals, HSE06 missed the measured gap, mostly an edge of absorption, by 0.7 eV on average, and was usually too wide.", "The remaining notes are on the crystal's structure and ground state.", "Without a U, the gap in r²SCAN+rVV10 of a compound with moments on an open d shell can be several times too narrow.", "r²SCAN+rVV10 can choose the wrong magnetic order, or give one to a crystal that really has none."], "caution": "Some of these results are doubtful; see the notes after them.", "structure": {"cell": {"a": 4.925, "b": 5.277, "c": 8.494, "alpha": 75.34, "beta": 88.61, "gamma": 63.9}, "sites": [["Cu", "1a", 0, 0, 0], ["Sb", "2i", 0.2257, 0.5126, 0.7313], ["F", "2i", 0.1914, 0.2591, 0.2783], ["F", "2i", 0.1915, 0.2524, 0.9382], ["F", "2i", 0.1945, 0.2552, 0.6271], ["F", "2i", 0.2644, 0.7372, 0.8751], ["F", "2i", 0.2952, 0.7491, 0.5501], ["F", "2i", 0.3502, 0.7251, 0.2062]], "relaxed_in": "r²SCAN+rVV10", "starting_structure": "a guess, made by putting other elements into another crystal's structure, and relaxing or resizing it with learned potentials"}, "values": {"refractive_index_at_long_wavelengths": 1.47, "electronic_permittivity": 2.15, "refractive_index_at_589_nm": 1.47, "refractive_index_at_589_nm_by_polarisation": {"at 27° from c": 1.46, "at 20° from a": 1.48, "at 36° from b": 1.48}, "birefringence_at_long_wavelengths": 0.019, "birefringence_at_589_nm": 0.021, "abbe_number": 88, "onset_of_direct_absorption_at_1_per_μm_eV": 4.73, "onset_above_band_gap_eV": 0.01, "onset_of_direct_absorption_at_10_per_μm_eV": 7.67, "direct_absorption_at_589_nm_per_μm": 0, "efficiency_of_an_ideal_solar_cell_0.5_μm_thick_by_direct_absorption_percent": 0.0}, "ground_state": {"method": "r²SCAN+rVV10", "program": "dft", "energy_above_hull_meV_per_atom": 0, "magnetic_order": "antiferromagnetic"}, "notes_on_the_results": {"notes": ["Every transition is moved up by 3.50 eV, which makes the least direct gap 4.73 eV, as in HSE06. That is also its band gap, to within 0.02 eV.", "The transition across r²SCAN+rVV10's least direct gap is forbidden or nearly so: its Kane energy 2|p|²/m is under 0.01 eV. No transition at that point up to 3.0 eV higher has a mean Kane energy of 1 eV.", "Some polarisation reaches 1 per μm at 4.73 eV, and each has done so by 6.67 eV. But they don't all reach it at once until 7.12 eV.", "Up to 12 eV, the mean ε₂, smoothed, has peaks of 0.68 at 8.3 eV and 1.4 at 10.6 eV.", "The shift exceeds the gap that it corrects, so the strength of the absorption near the edge is uncertain. Where that absorption is strong, the index is uncertain too, even at long wavelengths. In a magnet one shift for all transitions is crude, and those within an ion's own shell, which colour many such crystals, are missing. Local fields would lower the index and the absorption most for light polarised perpendicular to its layers. In our tests on four layered semiconductors, that index less the one within the layers was 0.2 to 0.6 too high, so a large birefringence may be half the real one, and a small one many times too small or of the wrong sign. If p, d or f levels of Sb form a band edge, spin–orbit coupling mixes them, which can brighten a weak or forbidden transition, though not one that parity forbids, and can shrink the spread between polarisations."]}, "run_times": {"this_property": ["HSE06 single point with band energies (30 atoms, 24 k-points, bands at 4 k-points, spin-polarised): 1.7 min on 16 vCPUs (AMD EPYC).", "r²SCAN+rVV10 single point with independent-particle optics, 2 runs (30 atoms, 112 k-points, spin-polarised): 2.1 min (1 k-point for the optics, 38 empty bands) and 31 min (85 empty bands) on 16 vCPUs (AMD EPYC).", "Together these used 9.2 vCPU-hours."]}}